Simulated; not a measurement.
{"formula": "Gd4Ru6O19", "space_group": "I23", "property": "surface energy and work function", "of": {"face": "(1 0 0)", "termination": "O, with 2 O at 0.33 Å and Gd2O2 at 1.40 Å beneath it as cut"}, "method": {"name": "r²SCAN on a slab", "program": "dft"}, "notes": ["The cut isn't flat, but goes round some atoms.", "The cut breaks 15.6 Gd–O (2.58 to 2.71 Å) and 10.4 Ru–O (1.96 to 1.99 Å) bonds per nm², for the two new faces together.", "The remaining notes are on the crystal's structure and ground state.", "Without a U, r²SCAN can turn an insulating oxide or halide with moments into a metal.", "r²SCAN can give a metal moments that are too large, or that the real one lacks, and can choose the wrong order."], "caution": "Some of these results are doubtful; see the notes after them.", "structure": {"cell": {"a": 8.782}, "sites": [["Gd", "8c", 0.1578, 0.1578, 0.1578], ["Ru", "12e", 0.3627, 0.5, 0], ["O", "2a", 0, 0, 0], ["O", "12d", 0.3202, 0, 0], ["O", "24f", -0.0398, 0.3367, 0.2823]], "relaxed_in": "r²SCAN", "starting_structure": "a guess, made by putting other elements into another crystal's structure, and relaxing or resizing it with learned potentials", "slab": {"atoms": 87, "thickness_A": 13.2, "surface_cell": {"a": 8.78, "b": 8.78, "gamma": 90.0}}}, "values": {"surface_energy_J_per_m2": null, "work_function_eV": null}, "ground_state": {"method": "r²SCAN", "program": "dft", "energy_above_hull_meV_per_atom": 80, "magnetic_order": "ferromagnetic", "kind_of_order_is_decided_in_this_method": false}, "notes_on_the_results": {"notes": ["The slab, or the cell that it's set against, may not have kept the crystal's state of spins and orbitals. More than 3.5 Å below the face, neighbouring atoms move 0.5 Å against each other as the slab relaxes, so it may no longer be a piece of this crystal. So its figures are unreliable, and none is given as a value.", "The slab is bare and stoichiometric. A learned potential (PET-OMat, with Tb for Gd) chose its cut and starting positions, from which r²SCAN relaxed it.", "The remaining notes are on the crystal's structure and ground state.", "The crystal's relaxation moved far from the starting structure.", "The magnetic order is undecided, since the lowest states are too close to rank with confidence.", "The ground state leaves out spin–orbit coupling, which is strong on Ru, and can change or remove the moments, and with them the order and any gap."], "on_the_method": {"known_error": "None applies, since it gives no value."}}, "run_times": {"this_property": ["The learned potential PET-OMat, first guess at the structure, which DFT may not use (29 atoms): 13 s on 4 vCPUs (Intel Xeon).", "The learned potential PET-OMat, screening and relaxations of candidate slabs, 4 runs: from 1.9 min (at most 96 atoms, 1 face) to 3.3 min (at most 143 atoms, 2 faces) on 16 vCPUs (Intel Xeon), summing to 10 min.", "r²SCAN relaxation in a fixed cell, 6 runs (spin-polarised, cell with vacuum): from 11 min (58 atoms, 25 k-points, 11 steps) to 53 min (87 atoms, 15 k-points, 30 steps) on 16 vCPUs (Intel Xeon), summing to 3.0 h.", "r²SCAN single point, 9 runs (spin-polarised): from 5.1 min (29 atoms, 704 k-points) to 21 min (87 atoms, 40 k-points, cell with vacuum) on 16 vCPUs (Intel Xeon), summing to 1.7 h.", "Together these used 77 vCPU-hours.", "These runs were for 6 cuts of its faces together."]}}